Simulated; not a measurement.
{"property": "local vibrational modes of a defect", "host": "β-Si₃N₄", "formula": "Si3N4", "defect": "Al on a site of Si paired with a vacancy of N", "symbol": "Al_Si–v_N", "charge": "-1", "space_group_of_the_host": "P6_3/m", "series": ["Local modes of Al on a site of Si paired with another defect, in β-Si₃N₄", "Local modes of Al_Si–v_N in β-Si₃N₄, by charge", "Local modes of Al_Si–v_N(-1) across hosts"], "method": "Every value is calculated by DFT, and not measured, in the plane-wave PAW program VASP 6.6.1, and is in the meta-GGA r²SCAN unless it's under another method's name. The cell has 84 sites, on the lattice of r²SCAN in our DFT code, with one mean-value k-point, a cutoff of 500 eV and the PAW files Al, N_GW_new and Si. Its charge has a uniform background, and its forces no correction for that. Each run began with a rough one in PBEsol, from neutral atoms, whose mismatch in charge can set off a BRMIX warning there. The form and spin that it starts from were the lowest at this charge in HSE06, in a search of many sites, shapes and spins in our DFT code, on an earlier build, in which this charge is stable for some Fermi levels. That leaves out states whose carrier spreads into the host's bands. Such a search misses a lower form in about 4% of cases. r²SCAN relaxed that start, and moved the light atom (Al#1) by ±0.02 Å along three axes. The other force constants began as the perfect supercell's in r²SCAN, with guessed springs for new bonds. Those that a local mode needs were then calculated, by further moves along it, until at least 95% of it lay along calculated moves. That analysis is by our own code. To compare methods, the screened hybrid HSE06 and the GGAs PBEsol and RPBE were each set to relax the defect in that cell, and to move it there along the highest of those modes, up to three (only the highest of a degenerate set), allowing for a small change in their shape. All keep that one lattice. Each method's own would change its values. There is no dispersion term, spin–orbit coupling, temperature or zero-point expansion of the lattice.", "lab_check": "For modes of heavier atoms, r²SCAN passed a check against 45 measured lines in semiconductors, with none in an oxide. It found no mode for one. Its harmonic values of the rest were 2.0% off on average and 9% at worst, and its changes between defects in one host were 8% off, with the right sign in 269 of the 270 that were over 3%. HSE06 was about 2% off, and PBEsol and RPBE 3 to 4% too low. Over both H and heavier atoms, 45 isotope shifts were 4.6% off. Most of the measured lines were read in abstracts, reviews and tables, and no mode in a gap of the host's bands was among them.", "known_error": "In 95 defects in oxides, nitrides and other crystals with wide gaps, a cell of about twice this size changed local modes by 0.5% on average and 2.6% at most, but for one that relaxed otherwise. A 2×2×2 k-mesh changed those of about 120 defects by 0.2% on average and 3% at most. Harder PAW files at 950 eV changed 115 defects' modes by 0.5% on average and 7% at most. Moving every atom changed three defects' by at most 0.2%. A mode near a band's edge can count as local in one cell and not in another, and one can be missed if it's weakly localised, above all in a gap, or if it lies mostly on a displaced neighbour. Under 1,000 cm⁻¹ HSE06's values, which come from its forces, are now and then rough. ", "definitions": "A local mode here lies outside the perfect crystal's phonon bands (over 1% above their top, or in a gap and 2.5% clear of them), and has at least 30% of its kinetic energy on the light atoms and their neighbours. The defect's other atoms may have modes of their own, which are given apart, and only where they were calculated and lie over 2% above the bands. The point group is that of the atoms within about 3 Å of the defect, to 0.05 Å. Modes that it makes degenerate are given as one, at their mean, since the cell's shape and its k-points can split them, and can lower the point group too. Wavenumbers are harmonic unless they're called anharmonic, and are for each element's commonest isotope. Whether a mode shows in infrared absorption or Raman scattering isn't calculated. A light atom's force constants and own wavenumbers are with every other atom held, along its three principal axes, and aren't lines of a spectrum. Its quartiles are those of the wavenumbers among which its kinetic energy along that axis is shared once all atoms move. Inside the host's bands these are rough, since they rest mostly on the perfect crystal's force constants, and are no sharp lines. A small v is a vacancy.", "structure_in_r²SCAN": {"shape": "One Al lies 0.31 Å from a 4-fold site of Si, with 3 N at 1.87 to 1.90 Å. A 3-fold site of N is empty, 1.43 Å from the Al.", "point_group": "Cs", "atoms_Å": {"Al#1": "0.000 0.000 0.000", "N#2": "-0.856 -0.724 1.503", "N#3": "-0.849 -0.728 -1.505", "N#4": "1.628 -0.972 -0.001", "Si#5": "0.003 -0.312 -2.900", "Si#6": "-0.012 -0.314 2.903", "Si#7": "-2.180 -1.780 -1.452", "Si#8": "-2.183 -1.780 1.456", "Si#9": "1.803 2.022 -0.004"}, "largest_force_left_eV/Å": 0.004}, "electrons_in_r²SCAN": {"net_spin_μB": 1, "moments_in_the_atoms'_spheres_μB": {"Si#9": 0.17}, "least_gap_within_one_spin_at_the_k_point_eV": 2.66, "energies_of_other_net_spins_above_it_unrelaxed_eV": {"3 μB": 4.51}}, "top_of_the_host's_phonon_bands_in_r²SCAN": "1121 cm⁻¹, from the force constants of a perfect cell of 168 sites. Those lack the long-range field of the longest longitudinal optical waves, which may lie higher, or in a gap. Without that field a gap among the optical bands can also close, and a mode in it then isn't listed.", "local_modes": [{"r²SCAN_wavenumber_cm⁻¹": 828, "degeneracy": 1, "lies": "in the gap between the host's phonon bands, from 735 to 854 cm⁻¹", "motion": "It's mostly a motion of other atoms, with under a tenth of its kinetic energy on Al#1.", "shares_of_its_kinetic_energy": {"N#2": 0.34, "N#4": 0.22, "Si#6": 0.07, "Si#8": 0.07, "Al#1": 0.03, "N#3": 0.02}, "moves_for_a_longest_of_1": {"Al#1": "0.19 0.02 -0.10", "N#2": "-0.36 -0.39 0.85", "N#3": "-0.12 -0.13 -0.19", "N#4": "-0.69 0.40 0.03", "Si#5": "-0.02 0.06 0.07", "Si#6": "-0.12 0.00 -0.31", "Si#7": "0.06 0.06 0.03", "Si#8": "0.22 0.19 -0.11"}, "changes_of_bonds_with_those_moves": {"Al#1–N#3": 0.27, "Al#1–N#2": 1.16, "Al#1–N#4": -0.95}, "by_method_cm⁻¹": {"r²SCAN": 828, "HSE06": 829, "PBEsol": 821, "RPBE": 825}, "methods'_range_as_%_of_their_mean": 1.0}, {"r²SCAN_wavenumber_cm⁻¹": 825, "degeneracy": 1, "lies": "in the gap between the host's phonon bands, from 735 to 854 cm⁻¹", "motion": "It's mostly a motion of other atoms, with under a tenth of its kinetic energy on Al#1.", "shares_of_its_kinetic_energy": {"N#3": 0.45, "Si#5": 0.1, "N#2": 0.09, "Si#7": 0.08, "Al#1": 0.04, "N#4": 0.03, "Si#6": 0.02}, "moves_for_a_longest_of_1": {"Al#1": "0.07 0.01 0.19", "N#2": "0.14 0.15 -0.39", "N#3": "-0.33 -0.36 -0.87", "N#4": "-0.23 0.14 -0.04", "Si#5": "-0.12 -0.02 0.31", "Si#6": "0.05 0.01 0.15", "Si#7": "0.20 0.19 0.11", "Si#8": "-0.08 -0.09 0.06"}, "changes_of_bonds_with_those_moves": {"Al#1–N#3": 1.18, "Al#1–N#2": -0.55, "Al#1–N#4": -0.32}, "isotopes_in_r²SCAN": [{"change": "¹⁵N in place of ¹⁴N at N#3", "wavenumber_cm⁻¹": 810, "shift_cm⁻¹": -14.4}], "by_method_cm⁻¹": {"r²SCAN": 825, "HSE06": 825, "PBEsol": 819, "RPBE": 823}, "methods'_range_as_%_of_their_mean": 0.8}], "light_atoms_in_r²SCAN": [{"atom": "Al#1", "neighbours_Å": {"N#3": 1.875, "N#2": 1.875, "N#4": 1.896}, "principal_axes": [{"axis": "0.00 0.00 1.00", "force_constant_eV/Å²": 22.6, "own_wavenumber_cm⁻¹": 477, "quartiles_cm⁻¹": [300, 420, 580]}, {"axis": "1.00 0.03 0.00", "force_constant_eV/Å²": 16.9, "own_wavenumber_cm⁻¹": 413, "quartiles_cm⁻¹": [250, 340, 470]}, {"axis": "-0.03 1.00 0.00", "force_constant_eV/Å²": 11.9, "own_wavenumber_cm⁻¹": 347, "quartiles_cm⁻¹": [220, 280, 380]}]}], "bonds_by_method_Å": {"mean from Al#1 to N#3, N#2 and N#4": {"r²SCAN": 1.882, "HSE06": 1.883, "PBEsol": 1.882, "RPBE": 1.884}}, "host_crystal": {"primitive_cell_Å": ["0.0000 0.0000 -2.9061", "3.8027 -6.5865 0.0000", "-7.6055 0.0000 0.0000"], "supercell_matrices": {"84 sites": [[2, 1, 0], [2, -1, -1], [-2, 0, -1]]}}, "run_times": ["r²SCAN relaxation, force constants and local modes, in VASP, in the small cell (83 atoms): 3,514 s on 16 vCPUs (AMD EPYC).", "HSE06 relaxation and displacements, in VASP, in the small cell (83 atoms): 710 s on 32 vCPUs (Intel Xeon).", "PBEsol relaxation and displacements, in VASP, in the small cell (83 atoms): 437 s on 16 vCPUs (Intel Xeon).", "RPBE relaxation and displacements, in VASP, in the small cell (83 atoms): 370 s on 16 vCPUs (AMD EPYC).", "r²SCAN single point at another spin, in VASP, in the small cell (83 atoms): 110 s on 16 vCPUs (AMD EPYC)."]}